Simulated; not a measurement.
{"formula": "IrSiS", "space_group": "P2_1/c", "property": "lattice thermal conductivity", "of": {"temperature_K": 600}, "method": {"name": "the phonons' Boltzmann equation with three-phonon, four-phonon and isotope scattering, and wave-like tunnelling between branches, on forces from r²SCAN", "program": "The DFT code, phono3py 4.13 and FourPhonon 1.3, with our own scripts for the force constants", "known_error": "In our test of r²SCAN near 300 K on 44 crystals that are bonded in three dimensions, it lay typically 13% above single crystals' measured values and 50% above polycrystals', and one in ten was off by a factor of 2."}, "notes": ["The conductivity is a mean over directions, for the perfect lattice as it is at 0 K, whether or not that survives to this temperature.", "The force constants were fitted to the forces in 118 randomly displaced supercells, with Born charges found by perturbation theory with r²SCAN.", "The strongest bonds set the cubic forces' share, which says little of a loosely held atom.", "The carriers' medians are weighted by the heat that each mode carries, and that of the free path needn't be the product of the other two. These medians follow whichever modes still carry the heat, so more scattering can raise them.", "Branches are counted from the lowest at each wavevector.", "The phonons' mesh has 729 wavevectors, and a listed mode's share of the heat is that of all its equivalent wavevectors together. The modes nearest Γ also stand for the longer waves that the mesh misses, so their shares, and those of the lowest frequencies, depend on the mesh.", "Tunnelling between branches is in the conductivity, and is left out of the shares of the heat and of the medians.", "The grains' walls are taken to scatter every phonon. The values by axis within one grain include tunnelling.", "The crystal is taken as perfectly ordered, and any mixing of its elements on one kind of site, as in a solid solution, would usually lower the conductivity, and greatly if their masses differ widely.", "Wavevectors q are in the reciprocal axes of the conventional cell.", "The values leave out spin–orbit coupling.", "The remaining notes are on the crystal's structure and ground state.", "The gap in r²SCAN is typically 20 to 30% too narrow, by our tests."], "values": {"conductivity_W_per_m_K": 14, "conductivity_by_axis_W_per_m_K": {"a": 12, "b": 15, "c": 13}, "principal_conductivities_W_per_m_K": [12, 14, 15], "isotopically_pure_conductivity_W_per_m_K": 14, "conductivity_in_100_nm_grains_W_per_m_K": 7.2, "conductivity_by_axis_within_one_100_nm_grain_W_per_m_K": {"a": 6.0, "b": 8.3, "c": 7.0}, "frequency_below_which_heat_is_carried_in_100_nm_grains_cm-1": {"50%": 85, "90%": 137}, "percent_of_heat_by_the_lowest_three_branches_in_100_nm_grains": 80, "lattice_thermal_diffusivity_mm2_per_s": 5.6, "isochoric_heat_capacity_MJ_per_m3_K": 2.48, "heat_carriers": {"median_free_path_nm": 91, "median_speed_km_per_s": 3.0, "median_lifetime_ps": 28, "percent_of_heat_capacity_that_carries_half_the_heat": 1.2}, "frequency_below_which_heat_is_carried_cm-1": {"50%": 72, "90%": 113}, "percent_of_heat_by_frequency_cm-1": {"0 to 20": 1, "20 to 40": 17, "40 to 60": 20, "60 to 80": 22, "80 to 100": 22, "100 to 120": 10, "120 to 140": 3, "over 140": 5}, "percent_of_heat_by_branch": {"1": 34, "2": 28, "3": 26, "4": 3, "5": 2, "6": 1, "7 to 36": 5}, "modes_that_carry_the_most_heat": [{"branch": 1, "at": "q = (1/9, 0, 0)", "equivalent_wavevectors": 2, "frequency_cm-1": 21, "speed_km_per_s": 3.0, "lifetime_ps": 370, "percent_of_heat": 2.7}, {"branch": 1, "at": "q = (0, 0, 1/9)", "equivalent_wavevectors": 2, "frequency_cm-1": 21, "speed_km_per_s": 3.3, "lifetime_ps": 230, "percent_of_heat": 1.9}, {"branch": 3, "at": "q = (0, 1/9, 1/9)", "equivalent_wavevectors": 4, "frequency_cm-1": 53, "speed_km_per_s": 5.6, "lifetime_ps": 37, "percent_of_heat": 1.6}, {"branch": 3, "at": "q = (1/9, 0, −1/9)", "equivalent_wavevectors": 2, "frequency_cm-1": 44, "speed_km_per_s": 5.5, "lifetime_ps": 59, "percent_of_heat": 1.5}, {"branch": 3, "at": "q = (0, 1/9, 0)", "equivalent_wavevectors": 2, "frequency_cm-1": 40, "speed_km_per_s": 6.1, "lifetime_ps": 46, "percent_of_heat": 1.4}, {"branch": 3, "at": "q = (1/9, 1/9, 0)", "equivalent_wavevectors": 4, "frequency_cm-1": 52, "speed_km_per_s": 5.4, "lifetime_ps": 34, "percent_of_heat": 1.3}, {"branch": 3, "at": "q = (1/9, 1/9, −1/9)", "equivalent_wavevectors": 4, "frequency_cm-1": 59, "speed_km_per_s": 5.5, "lifetime_ps": 32, "percent_of_heat": 1.3}, {"branch": 1, "at": "q = (0, 1/9, 0)", "equivalent_wavevectors": 2, "frequency_cm-1": 18, "speed_km_per_s": 2.9, "lifetime_ps": 190, "percent_of_heat": 1.3}], "heat_capacity_weighted_anharmonic_linewidth_percent_of_frequency": 0.91, "cubic_forces_at_classical_thermal_displacements_percent_of_harmonic": 17, "four_phonon_percent_of_heat_carrying_phonons_scattering": 5, "tunnelling_percent_of_conductivity": 1}, "structure": {"cell": {"a": 5.861, "b": 5.896, "c": 5.954, "beta": 111.6}, "sites": [["Ir", "4e", 0.2283, 0.005, 0.2079], ["Si", "4e", 0.1606, 0.1304, 0.8164], ["S", "4e", 0.3392, 0.6126, 0.1355]], "relaxed_in": "r²SCAN", "starting_structure": "a guess, made by putting other elements into another crystal's structure, and relaxing or resizing it with learned potentials"}, "ground_state": {"method": "r²SCAN", "program": "dft", "energy_above_hull_meV_per_atom": 0, "magnetic_order": "none"}, "notes_on_the_results": {"notes": ["The direction of the lowest principal value lies 14° from a.", "The conductivity would be 5% higher without four-phonon scattering, and 1% lower in the relaxation-time approximation.", "Our own correction for the longest sound waves, which phono3py's mesh samples poorly, gives 11% of the conductivity.", "By the fitted force constants, the lowest optical mode at Γ is 118 cm⁻¹, with 86% of its kinetic energy on Ir; and the lowest mode of the waves that double the cell, at q = (1/2, 0, 0), is 74 cm⁻¹, moving the atoms mostly along c, with 81% of its kinetic energy on Ir and 11% on Si. A mode can be low because its atoms are heavy, so these shares needn't show which atom is held most loosely.", "A separate calculation of its harmonic spectrum, by frozen waves, found no imaginary mode at its own wavevectors."]}, "run_times": {"this_property": ["Drawing of randomly displaced supercells: 2 s on 4 vCPUs (AMD EPYC).", "r²SCAN single point, 94 runs: from 7 s (48 atoms, 2×2×2 k-mesh) to 26 s (60 atoms, 18 k-points) on 16 vCPUs, summing to 20 min.", "r²SCAN single point, 28 runs: from 17 s (36 atoms, 2×2×2 k-mesh) to 34 s (36 atoms, 12 k-points) on 4 vCPUs (AMD EPYC), summing to 12 min.", "r²SCAN DFPT permittivity and Born charges with their ground state (12 atoms, 128 k-points, further k-points of its own for the field's response): 67 s on 16 vCPUs (AMD EPYC).", "phono3py and FourPhonon, phonon Boltzmann transport with three-phonon scattering and randomly sampled four-phonon processes, after a fit of force constants to given forces (12 atoms, 729 three-phonon q-points): 6.5 min on 16 vCPUs (AMD EPYC).", "Together these used 8.0 vCPU-hours."]}}